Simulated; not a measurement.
{"series": "Paramagnetic pairs with an interstitial N in wurtzite GaN, at the charge +1", "what_changes": "its partner (a small v is a vacancy)", "about": "These values are gathered from the members' own records, and the series may have further members that aren't given here. A pair of members is compared in the methods that have both. The methods disagree on it if two put it in opposite orders, each by more than any stated margin, and it's otherwise too close to tell if one is within that margin. Signs are counted likewise. A percentage is null where the mean size is within the margin. Agreement between methods doesn't show that they're right.", "quantities": [{"quantity": "the principal hyperfine coupling of ⁶⁹Ga, for the shell and along the axis where it's largest in HSE06, in MHz", "methods_and_checks": ["These are calculated by DFT in VASP, in HSE06, a dielectric-dependent PBE0, r²SCAN and PBEsol, all at HSE06's static structure, with no spin–orbit coupling. Even in the hybrids, a small isotropic part can be off by tens of per cent or more for that reason, as each record's tests on radicals show. Each cell has one k-point. For the same spin density a coupling goes as 1/S. Against measured couplings, HSE06's median error in size was 7% for nuclei other than transition-metal guests' own, which passed our check, and 39% for those, which missed it: d³ and d⁵ ions were too small, and the d⁷ and d⁸ ions of Co, Ni and Cu too large."], "members": [{"member": "Al_Ga, S = 1", "HSE06": 66.2, "DD-PBE0": 69.7, "r²SCAN": 77.0, "PBEsol": 86.8}, {"member": "B_Ga, S = 1", "HSE06": 77.2, "DD-PBE0": 80.7, "r²SCAN": 88.3, "PBEsol": 95.9}, {"member": "Fe_Ga, S = 5/2", "note": "another state is lower", "HSE06": 29.6, "DD-PBE0": 31.0, "r²SCAN": 36.1, "PBEsol": 40.1}, {"member": "Ge_Ga, S = 1/2", "HSE06": 111.0, "DD-PBE0": 105.0, "r²SCAN": 112.0, "PBEsol": 90.8}, {"member": "H_i, S = 1/2", "HSE06": 109.0, "DD-PBE0": 109.0, "r²SCAN": 118.0, "PBEsol": 117.0}, {"member": "Mn_Ga, S = 2", "note": "another state is lower", "HSE06": 27.6, "DD-PBE0": 27.0, "r²SCAN": 28.2, "PBEsol": 26.5}, {"member": "N_i, S = 1/2", "HSE06": 96.8, "DD-PBE0": 102.0, "r²SCAN": 114.0, "PBEsol": 124.0}, {"member": "Sc_Ga, S = 1", "HSE06": 78.6, "DD-PBE0": 80.8, "r²SCAN": 86.8, "PBEsol": 91.8}, {"member": "Si_Ga, S = 1/2", "HSE06": 143.0, "DD-PBE0": 145.0, "r²SCAN": 156.0, "PBEsol": 153.0}], "agreement": {"margin": 1.0, "all methods": {"on_each_member's_sign": {"agree": 9, "disagree": 0}, "on_each_pair's_order": {"agree": 30, "disagree": 5, "too_close_to_tell": 1}}, "DD-PBE0 against HSE06": {"on_each_member's_sign": {"agree": 9, "disagree": 0}, "on_each_pair's_order": {"agree": 34, "disagree": 1, "too_close_to_tell": 1}, "mean_difference": 1.24, "mean_absolute_difference_as_percent_of_the_mean_size": 3.3, "mean_absolute_difference_in_changes_between_members_as_percent_of_their_mean_size": 8.0}, "r²SCAN against HSE06": {"on_each_member's_sign": {"agree": 9, "disagree": 0}, "on_each_pair's_order": {"agree": 33, "disagree": 3}, "mean_difference": 8.6, "mean_absolute_difference_as_percent_of_the_mean_size": 10.5, "mean_absolute_difference_in_changes_between_members_as_percent_of_their_mean_size": 14.1}, "PBEsol against HSE06": {"on_each_member's_sign": {"agree": 9, "disagree": 0}, "on_each_pair's_order": {"agree": 30, "disagree": 5, "too_close_to_tell": 1}, "mean_difference": 9.66, "mean_absolute_difference_as_percent_of_the_mean_size": 17.5, "mean_absolute_difference_in_changes_between_members_as_percent_of_their_mean_size": 34.4}}}, {"quantity": "the principal hyperfine coupling of ¹⁴N, for the shell and along the axis where it's largest in HSE06, in MHz", "methods_and_checks": ["These are calculated by DFT in VASP, in HSE06, a dielectric-dependent PBE0, r²SCAN and PBEsol, all at HSE06's static structure, with no spin–orbit coupling. Even in the hybrids, a small isotropic part can be off by tens of per cent or more for that reason, as each record's tests on radicals show. Each cell has one k-point. For the same spin density a coupling goes as 1/S. Against measured couplings, HSE06's median error in size was 7% for nuclei other than transition-metal guests' own, which passed our check, and 39% for those, which missed it: d³ and d⁵ ions were too small, and the d⁷ and d⁸ ions of Co, Ni and Cu too large."], "members": [{"member": "Al_Ga, S = 1", "HSE06": 39.0, "DD-PBE0": 36.5, "PBEsol": 29.8}, {"member": "B_Ga, S = 1", "HSE06": 45.6, "DD-PBE0": 42.7, "PBEsol": 34.8}, {"member": "Fe_Ga, S = 5/2", "note": "another state is lower", "HSE06": 21.0, "DD-PBE0": 19.7, "r²SCAN": 22.3, "PBEsol": 16.0}, {"member": "Ge_Ga, S = 1/2", "HSE06": 77.7, "DD-PBE0": 72.1, "r²SCAN": 90.4, "PBEsol": 57.1}, {"member": "H_i, S = 1/2", "HSE06": 98.5, "DD-PBE0": 93.4, "r²SCAN": 116.0, "PBEsol": 77.0}, {"member": "Mn_Ga, S = 2", "note": "another state is lower", "HSE06": 16.6, "DD-PBE0": 15.2, "r²SCAN": 17.9, "PBEsol": 11.0}, {"member": "N_i, S = 1/2", "HSE06": 70.8, "DD-PBE0": 66.9, "r²SCAN": 76.3, "PBEsol": 54.5}, {"member": "Sc_Ga, S = 1", "HSE06": 34.3, "DD-PBE0": 31.8, "PBEsol": 25.0}, {"member": "Si_Ga, S = 1/2", "HSE06": 101.0, "DD-PBE0": 96.2, "r²SCAN": 121.0, "PBEsol": 80.4}]}]}